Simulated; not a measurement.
{"formula": "Ba2Pd2Si", "space_group": "Fdd2", "property": "plasma frequency and Fermi velocity", "method": {"name": "r²SCAN", "program": "The DFT code and BoltzTraP2 26.3.1", "known_error": "In our tests on 28 metals, its plasma frequencies missed the measured ones by 13% in the median and were mostly too high, most of all in the magnets Fe and FeSn, at 1.7 and 2.6 times the measured."}, "notes": ["BoltzTraP2 interpolated the bands from 433 irreducible k-points. The sums over the Fermi surface are at 300 K, without spin–orbit coupling. The plasma frequency is Drude's, unscreened. All electrons are taken to have one mean free path λ, which isn't calculated. Correlations that make electrons heavier are left out."], "caution": "Some of these results are doubtful; see the notes after them.", "values": {"plasma_frequency_eV": 0.74, "rms_fermi_velocity_1e5_m_per_s": 2.42, "resistivity_times_mean_free_path_1e-16_ohm_m2": 259, "lowest_plasma_frequency_eV": 0.54, "highest_plasma_frequency_eV": 0.93, "resistivity_times_mean_free_path_along_best_axis_1e-16_ohm_m2": 219, "resistivity_times_mean_free_path_along_worst_axis_1e-16_ohm_m2": 354}, "structure": {"cell": {"a": 10.798, "b": 15.46, "c": 6.207}, "sites": [["Ba", "16b", 0.0805, 0.2, 0], ["Pd", "16b", 0.0943, 0.1294, 0.4916], ["Si", "8a", 0, 0, 0.2948]], "relaxed_in": "r²SCAN", "starting_structure": "a guess, made by putting other elements into a structure that a learned potential had relaxed, and scaling its cell"}, "ground_state": {"method": "r²SCAN", "program": "dft", "energy_above_hull_meV_per_atom": 38, "magnetic_order": "none"}, "notes_on_the_results": {"notes": ["The plasma frequency is 0.93 eV along b, 0.70 along a and 0.54 along c, with a root mean square of 0.74. On their own k-mesh, these sums have 0.093 states per eV and atom at the Fermi level.", "The resistivity times λ is 219 × 10⁻¹⁶ Ω m² along b, 238 along a and 354 along c, with a harmonic mean of 259.", "In this method it has few carriers, whose number rests on a slight overlap of the bands, so these figures are only rough.", "The remaining notes are on the crystal's structure and ground state.", "The ground state's bands, in r²SCAN, touch or overlap only slightly, and that functional can close a real gap."]}, "run_times": {"this_property": ["r²SCAN single point with band energies, 5 runs (10 atoms, 240 k-points): from 9 s (bands at 70 k-points) to 42 s (bands at 320 k-points) on 16 vCPUs (AMD EPYC), summing to 2.3 min.", "BoltzTraP2, band interpolation and Boltzmann transport, 3 runs (10 atoms, 5 bands): from 3 s (70 irreducible k-points) to 3 s (433 irreducible k-points) on 4 vCPUs (AMD EPYC), summing to 9 s.", "Together these used 37 vCPU-minutes."]}}